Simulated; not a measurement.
{"reaction": "TiCl4 + CH3OH → Ti(CH3O)Cl3 + HCl", "what": "Protolysis in the gas: the CH3O of CH3OH takes the place of Cl on Ti, and that leaves with its H.", "about": "One reaction of two uncharged molecules in the gas. The first is a precursor for atomic layer or chemical vapour deposition, a fragment of one or the product of its earlier exchanges, and the other a co-reactant, etchant, by-product or radical that it may meet. Such reactions run where doses overlap, and are only analogues of those on a surface. The reaction was listed by rule, so the same pair may react faster in another way, and its molecules may never have been made. Each is taken as a monomer, though some, such as BH3 and many of Al's, dimerise. Formulas show which atoms are joined, and no multiple bonds.", "method": {"program": "PySCF 2.15.1, in Gaussian basis sets with density fitting. Elements beyond Kr have scalar-relativistic core potentials, and lighter ones no relativity.", "search": "The learned potential OrbMol-v2 searched each molecule's shapes, conformers and spins. It sought the path from random guesses with the bonds half made, and by drawing the free molecules together, and followed each saddle down on both sides. Isomers of one complex are taken to interconvert freely.", "structures": "The lowest few forms of each molecule and the lowest path's saddles were relaxed in ωB97X-D3(BJ), in def2-TZVP with def2-SVP on C and H. So were that path's intermediates, and the reactants' complex and the deepest one where the potential binds them by over 34 kJ/mol, in one whole spin. That functional also gave the harmonic vibrations (by finite differences), the dipoles, the Mayer bond orders and the Hirshfeld charges, whose free atoms are spherical, spin-restricted Hartree–Fock ones.", "energies": "Single points on those structures in def2-TZVPD, with no counterpoise correction. ωB97M-V is the main method, and each molecule has the spin that is lowest in it. Open shells are unrestricted, and so is a singlet saddle, pair's complex or molecule with a partly filled d shell, where ωB97X-D3(BJ) finds that lower. Those states were tested for stability only in that functional, from which the others start. The d⁰ molecules of Cr, Ru and Os were tested too, unless a doubt says otherwise, but are taken as open shells only where all four functionals prefer that by 8 kJ/mol or more, since exact exchange favours it. Other singlet molecules are restricted and untested. r²SCAN has no exact exchange, and usually puts barriers too low. Spin–orbit coupling is left out, but for the levels of free O, OH and halogen atoms, which are from separate first-order PBE0 runs in our DFT code.", "CCSD(T)": "On restricted Hartree–Fock orbitals with a frozen core, in def2-TZVPP, plus MP2's change on going to def2-QZVPP. It isn't extrapolated to a complete basis. Transition metals' outer s and p shells, and the d shells of Ga to Br and In to I, are correlated in these valence bases with no counterpoise correction, which overbinds their saddles and complexes (by up to 26 kJ/mol, or 39%, in a few tests in MP2).", "thermal_terms": "Ideal gases at 1 bar, of rigid rotors with unscaled harmonic vibrations, each in one conformer. The entropy of modes under about 100 cm⁻¹ is damped by Grimme's formula. All the methods share these terms.", "rates": "Transition-state theory from the free reactants over each saddle, with Eckart's tunnelling. That is in series with their meeting, as hard spheres 5 Å across, and with the products' parting, by detailed balance with such a meeting (or for a single product, with its falling apart at kT/h). They're forward rates, in the limit of high pressure, with any complex in a steady state. An error of 10 kJ/mol changes one eightfold at 300 °C. The shared entropies' error can be tenfold too, and isn't in the spread."}, "known_errors": ["Against measurements on small molecules, ωB97M-V missed three of our five marks. Its reaction enthalpies are off by 7 kJ/mol on average (8%) in 27 cases with no transition metal, which passed, and by 20 (24%) in 14 with one, which missed. Its 16 rates of abstraction are off threefold on average, which passed. Its 12 other rates are off twentyfold, and their changes between like cases by 106%, which missed. The worst are its only two of transition metals: Ti(NMe2)4 with NH3 is ten million times too slow, for no known reason, and Fe(CO)4 with H2, which changes spin, 20,000 times too fast. Its 20 activation energies are off by 7 kJ/mol (42%), which missed. In that order CCSD(T), which lacks that Ti case, is off by 6%, 16%, elevenfold, eightfold and 21%. Four more cases have no calculated rate. Nearly all the rates are of silanes and germanes, and none is of Mo, W, Ru, Rh or Ir, nor of an exchange between centres, a silylation, an addition to an oxo or a transfer of O.", "In 47 random cases with a rate, most of them small, a separate search from other random starts gave one over ten times higher in 1 (2%), by 300,000 times, and over ten times lower in 2.", "DFT refines only the potential's lowest saddle for a stage, unless that fails. "], "molecules": {"TiCl4": {"spin": "singlet", "reacting_bonds": ["Ti–Cl 2.16 Å, order 1.20"], "dipole_D": 0.0, "symmetry_number": 12}, "CH3OH": {"spin": "singlet", "reacting_bonds": ["H–O 0.96 Å, order 0.98"], "dipole_D": 1.78, "symmetry_number": 1}, "Ti(CH3O)Cl3": {"spin": "singlet", "reacting_bonds": ["Ti–O 1.71 Å, order 1.16"], "dipole_D": 3.96, "symmetry_number": 3}, "HCl": {"spin": "singlet", "reacting_bonds": ["H–Cl 1.28 Å, order 0.99"], "dipole_D": 1.26, "symmetry_number": 1}}, "reaction_enthalpy_at_298_K_kJ_mol": {"ωB97M-V": -22.2, "PW6B95-D3(BJ)": -17.9, "PBE0-D3(BJ)": -16.5, "r²SCAN-D4": -17.6, "CCSD(T)": -20.0, "range": "5.7 kJ/mol, 30% of their mean size", "signs": "agree"}, "of_which_zero_point_kJ_mol": -11.0, "reaction_entropy_at_298_K_J_mol_K": 4.7, "ωB97M-V_reaction_free_energy_at_1_bar_kJ_mol": {"100 °C": -23.2, "200 °C": -22.6, "300 °C": -21.9, "400 °C": -21.3}, "paths": [{"whole_spin": "singlet", "tries": 192, "path": "The lowest found. A lower one may exist.", "stages": [{"saddle_between": "the reactants' complex and the products' complex, by descents in DFT", "imaginary_mode_cm-1": "842i", "enthalpy_over_the_free_reactants_at_298_K_kJ_mol": {"ωB97M-V": 19.3, "PW6B95-D3(BJ)": 21.1, "PBE0-D3(BJ)": 13.8, "r²SCAN-D4": 7.6, "CCSD(T)": 21.0, "range": "13.5 kJ/mol, 82% of their mean size", "signs": "agree"}, "of_which_zero_point_kJ_mol": -10.1, "entropy_at_298_K_J_mol_K": -147.7, "parting": ["Ti–Cl 2.67 Å, order 0.49", "H–O 1.28 Å, order 0.31"], "forming": ["Ti–O 1.88 Å, order 0.74", "H–Cl 1.48 Å, order 0.60"], "charge_on_the_first_reactants_atoms_e": -0.1, "structure_Å": "Ti 0.00 0.00 0.00; Cl 0.10 -0.07 2.18; Cl 0.31 2.11 -0.36; Cl -2.03 -0.66 -0.35; Cl 0.53 -0.47 -2.57; C 2.46 -1.85 0.53; H 2.24 -1.74 1.60; H 2.47 -2.91 0.25; H 3.43 -1.39 0.30; O 1.44 -1.19 -0.22; H 1.33 -1.10 -1.49"}], "lowest_complexes_found": [{"what": "the reactants' complex", "enthalpy_over_the_free_reactants_at_298_K_kJ_mol": {"ωB97M-V": -48.3, "PW6B95-D3(BJ)": -45.6, "PBE0-D3(BJ)": -44.3, "r²SCAN-D4": -46.9, "range": "4.0 kJ/mol, 9% of their mean size", "signs": "agree"}, "entropy_at_298_K_J_mol_K": -142.0, "parting": ["Ti–Cl 2.21 Å, order 1.07", "H–O 0.97 Å, order 0.94"], "forming": ["Ti–O 2.23 Å, order 0.31", "H–Cl 2.59 Å, order 0.02"], "charge_on_the_first_reactants_atoms_e": -0.21}]}], "rates": {"°C": [100, 200, 300, 400], "log10_rate_constant_cm3_per_molecule_and_s": {"ωB97M-V": [-16.7, -16.1, -15.7, -15.3], "PW6B95-D3(BJ)": [-17.0, -16.3, -15.8, -15.5], "PBE0-D3(BJ)": [-15.9, -15.5, -15.2, -14.9], "r²SCAN-D4": [-15.1, -14.8, -14.6, -14.4], "CCSD(T)": [-16.9, -16.3, -15.8, -15.5], "range": [1.9, 1.5, 1.2, 1.1]}, "ωB97M-V_log10_chance_per_collision": [-7.3, -6.8, -6.4, -6.1], "ωB97M-V_limited_at_300_°C_by": "a saddle", "ωB97M-V_tunnelling_factor_at_the_highest_saddle": [1.6, 1.3, 1.2, 1.2]}, "run_times": ["search over shapes, conformers and spins, with the learned potential OrbMol-v2, 4 runs (2 to 9 atoms): 10 to 30 s each on 4 vCPUs (AMD EPYC, Intel Xeon).", "ωB97X-D3(BJ) relaxations and vibrations, and single points in four functionals, in PySCF, 2 runs (5 to 9 atoms): 186 to 262 s each on 8 vCPUs (AMD EPYC).", "ωB97X-D3(BJ) relaxations and vibrations, and single points in four functionals, in PySCF, 2 runs (2 to 6 atoms): 8 to 31 s each on 4 vCPUs (AMD EPYC).", "search for a reaction's path, with the learned potential OrbMol-v2, 2 runs (11 atoms): 186 to 443 s each on 16 vCPUs (AMD EPYC).", "ωB97X-D3(BJ) saddle search and vibrations, and single points in four functionals, in PySCF (11 atoms): 1,493 s on 8 vCPUs (AMD EPYC).", "ωB97X-D3(BJ) relaxation of a complex, its vibrations, and single points in four functionals, in PySCF (11 atoms): 668 s on 8 vCPUs (AMD EPYC).", "CCSD(T) in a triple-zeta basis, and MP2 in that and a quadruple-zeta one, in PySCF, 2 runs (9 to 11 atoms): 741 to 2,552 s each on 16 vCPUs (AMD EPYC, Intel Xeon).", "CCSD(T) in a triple-zeta basis, and MP2 in that and a quadruple-zeta one, in PySCF (5 atoms): 423 s on 8 vCPUs (AMD EPYC).", "CCSD(T) in a triple-zeta basis, and MP2 in that and a quadruple-zeta one, in PySCF, 2 runs (2 to 6 atoms): 4 to 21 s each on 4 vCPUs (AMD EPYC)."]}